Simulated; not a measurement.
{"formula": "Ba4LuRe2O12", "space_group": "R-3m", "property": "magnetic ordering temperature, exchange couplings and magnons", "method": {"name": "r²SCAN linear response, with a classical Monte Carlo", "program": "The DFT code and UppASD 6.0.2"}, "notes": ["These values belong to the calculated collinear order, which may well not be the real one, and another order would have others.", "The spins are turned slightly, with all the electrons free to relax, and the energy is mapped on E = −Σ J e·e over pairs of unit vectors, so a positive J favours parallel spins.", "The Curie–Weiss temperature is much rougher than an ordering temperature, and can have the wrong sign where couplings compete.", "A coupling's neighbours are the number of such pairs that an atom of its first site has, on average.", "The values leave out spin–orbit coupling.", "The remaining notes are on the crystal's structure and ground state.", "Without a U, r²SCAN can turn an insulating oxide or halide with moments into a metal.", "r²SCAN can give a metal moments that are too large, or that the real one lacks, and can choose the wrong order."], "caution": "Some of these results are doubtful; see the notes after them.", "values": {"curie_temperature_K": 120, "mean_field_temperature_K": 175, "curie_weiss_temperature_K": 175, "model_keeps_the_order": true, "magnon_bandwidth_meV": 300, "mean_spins_with_what_they_induce_μB": {"Re": 0.5}, "chief_couplings": [{"pair": "Re–Re", "distance_Å": 4.43, "neighbours": 1, "J_meV": 15.7}, {"pair": "Re–Re", "distance_Å": 5.81, "neighbours": 6, "J_meV": 3.6}, {"pair": "Re–Re", "distance_Å": 5.96, "neighbours": 3, "J_meV": 3.4}, {"pair": "Re–Re", "distance_Å": 8.32, "neighbours": 3, "J_meV": 1.5}, {"pair": "Re–Re", "distance_Å": 10.06, "neighbours": 6, "J_meV": -0.3}, {"pair": "Re–Re", "distance_Å": 10.15, "neighbours": 6, "J_meV": -0.46}]}, "structure": {"cell": {"a": 5.807, "c": 28.079}, "sites": [["Ba", "6c", 0, 0, 0.1336], ["Ba", "6c", 0, 0, 0.2893], ["Lu", "3a", 0, 0, 0], ["Re", "6c", 0, 0, 0.4212], ["O", "18h", 0.1553, 0.8447, 0.622], ["O", "18h", 0.1563, 0.8437, 0.4547]], "relaxed_in": "r²SCAN", "starting_structure": "a guess, made by putting other elements into another crystal's structure, and relaxing or resizing it with learned potentials"}, "ground_state": {"method": "r²SCAN", "program": "dft", "energy_above_hull_meV_per_atom": 0, "magnetic_order": "ferromagnetic"}, "notes_on_the_results": {"notes": ["No d or f shell in it has a moment of over 0.25 μB, so the model takes the atoms with the largest moments for its spins. Such moments needn't act as rigid spins, so its temperatures may be far off.", "An oxide or a halide without a gap is often a false metal, whose couplings can be far from the real crystal's.", "In this calculation it is a metal.", "All of one atom's couplings add up to: Re +45.3 meV. The model fades them out between 12 and 24 Å, and each sum is of the faded ones, though the chief couplings are given whole.", "In the model this order is stable against every small turn, so no spiral, canting or other order lies lower.", "Moments this small change their size as they turn, which the model leaves out, so the temperatures may be wrong by a factor of two or more.", "The magnons are from linear spin-wave theory without anisotropy, and the stiffness D of ħω = Dq² is 591 meV Å², the geometric mean of three principal values that run from 490 to 870. That is an exchange stiffness A of 0.86 pJ/m. But the long waves depend too much on distant couplings for that to be given as a value. The higher magnons would be broadened by the electrons' spin flips. The model holds these small moments at a fixed size, so its magnons may be far off.", "The response is on a k-mesh of 392 points, with a smearing of 0.1 eV.", "A metal's distant couplings converge slowly. In our test on 142 metals of up to 16 atoms, by the force theorem, a k-mesh 1.5 times as fine, with the couplings faded out by 36 Å, changed the mean-field temperature by a median 1%. It changed those stiffnesses and magnon speeds that we would give as values by a median 3%, and one in ten by over 14%, and it reversed the order's stability against small turns in 9 of the metals.", "The remaining notes are on the crystal's structure and ground state.", "The Re ions lie on a symmetry axis and, by a rough count from the net moment, may have their d level partly filled. Uniform strains that split it led to no clearly lower state, but no run started from a Jahn–Teller distortion that alternates from ion to ion. So r²SCAN could have missed a gap that needs such a distortion, or an order of the orbitals or charges.", "The ground state's Fermi level lies about 0.3 eV above a gap of about 2.4 eV, with 1 electron between them for every 19 atoms.", "Spin–orbit coupling takes the ground state's density of states at the Fermi level from 0.27 to 0.34 per eV per atom."]}, "run_times": {"this_property": ["r²SCAN single point with exchange couplings (19 atoms, 392 k-points, spin-polarised): 7.4 min on 8 vCPUs (Intel Xeon).", "UppASD, classical Heisenberg Monte Carlo temperature scan with the model's ground state and spin waves (2 spins and 434 couplings per cell, supercells of some thousands of spins): 3.1 min on 2 vCPUs (AMD EPYC).", "Together these used 66 vCPU-minutes."]}}